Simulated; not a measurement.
{"material": "P-3m1 CaMg₂N₂(0001) on I4/mmm Ca₄As₂O(001)", "family": "junctions of semiconductors and insulators", "design": {"substrate": "Ca4As2O", "film": "CaMg2N2", "fit": 1}, "method": "One abrupt interface between two stoichiometric slabs in vacuum, at 0 K, with the film strained to the substrate. Indices are on the axes of each space group's standard setting. Each crystal was relaxed beforehand in r²SCAN+rVV10 in VASP. The learned potential PET-MAD ranked its faces and endings, and with D3 chose the arrangement, and but for magnetic metals and some other magnets set the film's thinning and inner displacements and each slab's far face, which DFT holds as they are. r²SCAN+rVV10 in our DFT code (PAW, 480 eV, dipole correction) relaxed up to 6 Å on each side of the interface, and the same atoms of each slab alone, for up to three pairs of endings. The values are those of the pair with the highest work of separation less the cost of its two cuts, which is the potential's less what the bare slabs gain in DFT. Band edges are those of the unstrained bulk crystals in HSE06, plus any spin–orbit shift from r²SCAN in VASP, lined up by the atoms' potentials in each slab's middle, and followed to the interface along any field there.", "check_against_measurements": {"summary": "The valence offsets were compared with published measurements on 103 pairs, whatever face was measured, and the conduction offsets on 40, many of them derived from measured gaps. They were 0.91 and 0.93 eV off (root mean square). Half of the valence offsets were within 0.38 eV, but 19 missed by over 1 eV, and the worst by 3.9 eV. Sorted afterwards, those with a face that is said to be made neutral by a partly filled plane, or with a warning of a field, did no better than predicting no change, and those with a gap of over 6 eV were about 1.2 eV off. The work and the dipole are unchecked. About a fifth of the library was added after this comparison: most of its magnets, ordered alloys and semimetals, every crystal of over 24 atoms, and those with Pr, Nd or a noble gas.", "properties": {"valence offset": {"bar": "missed, with a mean error in a change of 0.92 eV, against a bar of 0.35 and 1.76 for predicting no change", "least_change_taken_as_resolved": "0.95 eV"}, "conduction offset": {"bar": "missed, with a mean error in a change of 0.70 eV, against a bar of 0.35 and 1.42 for predicting no change", "least_change_taken_as_resolved": "0.95 eV"}}}, "known_limit": "Our DFT code often warns that a k-mesh, which is shifted off Γ, lacks the crystal's symmetry. For 107 bulk crystals with that warning, the HSE06 gaps were within 0.1 eV of VASP's. Its effect on the slabs is untested.", "warnings": ["Nothing tests how far the two crystals would react in time, or whether this interface could be grown. Other faces, endings or oxygen contents can give very different values."], "substrate": {"formula": "Ca4As2O", "space_group": "I4/mmm", "lattice_lengths_A": [4.53, 4.53, 15.358], "face": "(001)", "cells_in_the_ending": 1, "outer_planes_before_relaxing": "Ca, As at 0.5 Å, Ca₂O at 2.6 Å", "on_the_relaxed_bare_face": "each element's outermost atom lies at a depth of 0.0 Å for Ca, 0.4 Å for As and 2.5 Å for O", "hse06_gap_eV": 1.86, "r2scan_rvv10_gap_without_spin_orbit_coupling_eV": 1.55, "spin_orbit_coupling_included": true, "bare_ionisation_energy_eV": 3.91, "bare_electron_affinity_eV": 2.05}, "film": {"formula": "CaMg2N2", "space_group": "P-3m1", "lattice_lengths_A": [3.523, 3.523, 6.041], "face": "(0001)", "cells_in_the_ending": 1, "outer_planes_before_relaxing": "Mg, N at 0.6 Å, Ca at 2.2 Å", "on_the_relaxed_bare_face": "each element's outermost atom lies at a depth of 0.0 Å for Mg, 0.6 Å for N and 2.1 Å for Ca", "note": "The lattice lengths are the unstrained crystal's, and the bare levels the strained film's.", "hse06_gap_eV": 3.31, "r2scan_rvv10_gap_without_spin_orbit_coupling_eV": 2.78, "spin_orbit_coupling_included": false, "bare_ionisation_energy_eV": 4.09, "bare_electron_affinity_eV": 0.78}, "fit": "9 cells of CaMg₂N₂(0001) on 5 of Ca₄As₂O(001), with [1-100] along [1-10], in 102.6 Å² and 240 atoms; the film is strained by +5.0% and +1.0% in the plane and −1.7% along its normal", "values": {"valence_offset_eV": -0.67, "conduction_offset_eV": 0.77, "work_of_separation_J_per_m2": 0.85, "shortest_distance_across_A": 2.42, "interface_dipole_eV": -0.5, "alignment": "straddling (type I), with the lower conduction edge in Ca₄As₂O and the higher valence edge in Ca₄As₂O"}, "standard_errors": {}, "definitions": {"valence_offset_eV": "The film's valence edge less the substrate's.", "conduction_offset_eV": "The film's conduction edge less the substrate's.", "work_of_separation_J_per_m2": "The energy to part the interface into two relaxed slabs, with the film still strained.", "shortest_distance_across_A": "The shortest distance between an atom of the substrate and one of the film.", "interface_dipole_eV": "How far joining raises the film's levels against the substrate's, from where a common vacuum level puts them."}, "search": ["the learned potential PET-MAD, with D3's dispersion, relaxed 32 placings, and has a work of separation of 1.04 J/m² for this one", "Ca₄As₂O ends, before relaxing and in one cell of its face, in Ca, As at 0.5 Å, Ca₂O at 2.6 Å", "CaMg₂N₂ ends, before relaxing and in one cell of its face, in Mg, N at 0.6 Å, Ca at 2.2 Å"], "other_endings": [], "bonding": "shortest distance across 2.42 Å (N–Ca, the film's atom first); contacts within 1.17 times their covalent radii and 0.7 Å of both atoms' shortest: N–Ca 3.9 per nm² at 2.42–2.45 Å, Mg–As 3.9 per nm² at 2.77–2.83 Å, Mg–Ca 6.8 per nm² at 2.95–3.65 Å", "structure": {"cell_A": [[4.53, 4.53, 0.0], [-13.591, 9.061, 0.0], [0.0, 0.0, 53.76]], "symbols": "Ca As Ca Ca O As Ca Ca As Ca Ca O As Ca Ca As Ca Ca O As Ca Ca As Ca Ca O As Ca Ca As Ca Ca O As Ca Ca As Ca Ca O As Ca Ca As Ca Ca O As Ca Ca As Ca Ca O As Ca Ca As Ca Ca O As Ca Ca As Ca Ca O As Ca Ca As Ca Ca O As Ca Ca As Ca Ca O As Ca Ca As Ca Ca O As Ca Ca As Ca Ca O As Ca Ca As Ca Ca O As Ca Mg N Ca N Mg Mg N Ca N Mg Mg N Ca N Mg Mg N Ca N Mg Mg N Ca N Mg Mg N Ca N Mg Mg N Ca N Mg Mg N Ca N Mg Mg N Ca N Mg Mg N Ca N Mg Mg N Ca N Mg Mg N Ca N Mg Mg N Ca N Mg Mg N Ca N Mg Mg N Ca N Mg Mg N Ca N Mg Mg N Ca N Mg Mg N Ca N Mg Mg N Ca N Mg Mg N Ca N Mg Mg N Ca N Mg Mg N Ca N Mg Mg N Ca N Mg Mg N Ca N Mg Mg N Ca N Mg Mg N Ca N Mg Mg N Ca N Mg", "substrate_atoms": 105, "positions_from_the_learned_potential_A": [[-9.06, 9.06, 7.41], [-6.8, 11.32, 7.82], [-6.8, 9.06, 9.93], [-9.06, 11.33, 9.93], [-9.06, 9.06, 9.88], [-6.8, 11.33, 12.03], [-9.06, 9.06, 12.56], [-6.8, 11.33, 14.98], [-9.06, 9.06, 15.5], [-9.06, 11.33, 17.61], [-6.8, 9.06, 17.61], [-6.8, 11.33, 17.61], [-9.06, 9.06, 19.71], [-6.8, 11.33, 20.24], [-9.06, 9.06, 22.65], [-6.8, 11.33, 23.18], [-6.8, 9.07, 25.41], [-9.06, 11.33, 25.22], [-9.07, 9.07, 25.32], [-6.84, 11.39, 27.46], [-9.43, 9.3, 27.93], [-4.53, 4.53, 7.41], [-2.27, 6.79, 7.82], [-2.27, 4.53, 9.93], [-4.53, 6.8, 9.93], [-4.53, 4.53, 9.88], [-2.27, 6.8, 12.03], [-4.53, 4.53, 12.56], [-2.27, 6.8, 14.98], [-4.53, 4.53, 15.5], [-4.53, 6.8, 17.61], [-2.27, 4.53, 17.61], [-2.27, 6.8, 17.61], [-4.53, 4.53, 19.71], [-2.27, 6.8, 20.24], [-4.53, 4.53, 22.65], [-2.27, 6.8, 23.18], [-2.28, 4.54, 25.24], [-4.55, 6.79, 25.21], [-4.52, 4.52, 25.2], [-2.19, 6.75, 27.3], [-4.63, 4.56, 27.88], [-4.53, 9.06, 7.41], [-6.8, 6.79, 7.82], [-2.27, 9.06, 9.93], [-9.06, 6.8, 9.93], [-4.53, 9.06, 9.88], [-6.8, 6.8, 12.03], [-4.53, 9.06, 12.56], [-6.8, 6.8, 14.98], [-4.53, 9.06, 15.5], [-9.06, 6.8, 17.61], [-6.8, 4.53, 17.61], [-6.8, 6.8, 17.61], [-4.53, 9.06, 19.71], [-6.8, 6.8, 20.24], [-4.53, 9.06, 22.65], [-6.8, 6.8, 23.18], [-2.26, 9.05, 25.22], [-9.05, 6.79, 25.41], [-4.52, 9.05, 25.31], [-6.73, 6.75, 27.45], [-4.28, 8.7, 27.93], [0.0, 0.0, 7.41], [2.26, 2.26, 7.82], [-11.33, 9.06, 9.93], [-0.0, 2.27, 9.93], [-9.06, 13.59, 9.88], [2.27, 2.27, 12.03], [0.0, 0.0, 12.56], [2.27, 2.27, 14.98], [0.0, 0.0, 15.5], [0.0, 2.27, 17.61], [-11.33, 9.06, 17.61], [2.27, 2.27, 17.61], [4.53, 4.53, 19.71], [2.27, 2.27, 20.24], [0.0, 0.0, 22.65], [2.27, 2.27, 23.18], [-11.33, 9.05, 25.21], [0.01, 2.25, 25.24], [-0.0, 0.0, 25.19], [2.22, 2.34, 27.29], [-9.03, 13.5, 27.88], [0.0, 4.53, 7.41], [-2.27, 2.26, 7.82], [2.26, 4.53, 9.93], [-0.0, 6.8, 9.93], [-0.0, 4.53, 9.88], [-2.27, 2.27, 12.03], [0.0, 4.53, 12.56], [-2.27, 2.27, 14.98], [0.0, 4.53, 15.5], [0.0, 6.8, 17.61], [2.27, 4.53, 17.61], [-2.27, 2.27, 17.61], [-0.0, 4.53, 19.71], [-2.27, 2.27, 20.24], [0.0, 4.53, 22.65], [-2.27, 2.27, 23.18], [2.28, 4.54, 25.26], [0.02, 6.81, 25.27], [0.0, 4.53, 25.31], [-2.23, 2.3, 27.54], [-0.07, 4.44, 27.69], [-1.19, 5.87, 46.35], [0.83, 5.37, 45.78], [-0.71, 3.83, 44.2], [-1.27, 5.8, 42.6], [0.76, 5.31, 42.06], [-1.27, 5.79, 40.41], [0.75, 5.3, 39.86], [-0.77, 3.78, 38.27], [-1.28, 5.78, 36.68], [0.75, 5.29, 36.13], [-1.29, 5.78, 34.48], [0.73, 5.28, 33.97], [-0.82, 3.72, 32.41], [-1.32, 5.68, 30.86], [0.76, 5.32, 30.43], [-3.71, 8.39, 46.35], [-1.69, 7.89, 45.78], [-3.23, 6.34, 44.2], [-3.78, 8.31, 42.6], [-1.75, 7.83, 42.06], [-3.79, 8.31, 40.41], [-1.76, 7.82, 39.86], [-3.28, 6.3, 38.27], [-3.8, 8.3, 36.68], [-1.77, 7.81, 36.13], [-3.8, 8.28, 34.48], [-1.79, 7.81, 33.91], [-3.29, 6.21, 32.3], [-3.98, 8.33, 30.33], [-1.92, 7.53, 29.93], [-4.71, 4.86, 46.35], [-2.7, 4.36, 45.78], [0.29, 7.35, 44.2], [-4.79, 4.79, 42.6], [-2.76, 4.3, 42.06], [-4.8, 4.78, 40.41], [-2.77, 4.3, 39.86], [0.24, 7.3, 38.27], [-4.81, 4.78, 36.68], [-2.78, 4.29, 36.13], [-4.81, 4.78, 34.49], [-2.81, 4.31, 33.94], [0.16, 7.28, 32.36], [-4.82, 4.64, 30.3], [-2.71, 4.07, 30.17], [-6.22, 10.91, 46.35], [-8.74, 5.87, 45.78], [-5.75, 8.86, 44.2], [-6.3, 10.83, 42.6], [-4.27, 10.34, 42.06], [-6.31, 10.82, 40.41], [-4.28, 10.34, 39.86], [-5.8, 8.81, 38.27], [-6.32, 10.82, 36.68], [-4.29, 10.33, 36.13], [-6.32, 10.8, 34.45], [-4.28, 10.29, 33.94], [-5.82, 8.74, 32.37], [-6.36, 10.77, 31.05], [-4.37, 10.46, 30.3], [-7.23, 7.38, 46.35], [-5.21, 6.88, 45.78], [-6.75, 5.34, 44.2], [-7.31, 7.31, 42.6], [-5.28, 6.82, 42.06], [-7.31, 7.3, 40.41], [-5.29, 6.81, 39.86], [-6.81, 5.29, 38.27], [-7.32, 7.29, 36.68], [-5.29, 6.8, 36.13], [-7.34, 7.29, 34.46], [-5.28, 6.78, 33.91], [-6.85, 5.27, 32.34], [-7.37, 7.25, 31.05], [-5.58, 6.71, 30.01], [-13.27, 8.89, 46.35], [-11.26, 8.39, 45.78], [-8.26, 11.38, 44.2], [-8.82, 13.35, 42.6], [-11.32, 8.33, 42.06], [-8.82, 13.34, 40.41], [-11.33, 8.32, 39.86], [-8.32, 11.33, 38.27], [-8.83, 13.33, 36.68], [-11.33, 8.31, 36.13], [-8.83, 13.33, 34.49], [-11.36, 8.33, 33.91], [-8.34, 11.29, 32.34], [-8.97, 13.32, 30.3], [-11.43, 8.02, 30.01], [-9.75, 9.9, 46.35], [-7.73, 9.4, 45.78], [-9.27, 7.85, 44.2], [-9.82, 9.82, 42.6], [-7.79, 9.34, 42.06], [-9.83, 9.82, 40.41], [-7.8, 9.33, 39.86], [-9.32, 7.81, 38.27], [-9.84, 9.81, 36.68], [-7.81, 9.32, 36.13], [-9.86, 9.81, 34.48], [-7.84, 9.33, 33.95], [-9.4, 7.79, 32.37], [-9.81, 9.63, 30.34], [-7.68, 9.24, 30.31], [-2.2, 2.35, 46.35], [-0.18, 1.85, 45.78], [2.81, 4.83, 44.2], [-2.27, 2.27, 42.6], [-0.24, 1.79, 42.06], [-2.28, 2.27, 40.41], [-0.25, 1.78, 39.86], [2.76, 4.79, 38.27], [-2.29, 2.26, 36.68], [-0.26, 1.77, 36.13], [-2.31, 2.24, 34.45], [-0.24, 1.74, 33.94], [2.73, 4.71, 32.36], [-2.34, 2.21, 31.13], [-0.48, 1.83, 30.17], [1.33, 3.35, 46.35], [-10.25, 11.91, 45.78], [-11.79, 10.37, 44.2], [1.25, 3.28, 42.6], [-10.31, 11.85, 42.06], [1.24, 3.27, 40.41], [-10.32, 11.85, 39.86], [-11.84, 10.32, 38.27], [1.23, 3.27, 36.68], [-10.33, 11.84, 36.13], [1.23, 3.25, 34.48], [-10.33, 11.82, 33.91], [-11.92, 10.31, 32.29], [1.12, 3.23, 30.84], [-10.61, 11.68, 29.92]], "relaxed_positions_A": [[-9.06, 9.06, 7.41], [-6.8, 11.32, 7.82], [-6.8, 9.06, 9.93], [-9.06, 11.33, 9.93], [-9.06, 9.06, 9.88], [-6.8, 11.33, 12.03], [-9.06, 9.06, 12.56], [-6.8, 11.33, 14.98], [-9.06, 9.06, 15.5], [-9.06, 11.33, 17.61], [-6.8, 9.06, 17.61], [-6.8, 11.33, 17.61], [-9.06, 9.06, 19.71], [-6.8, 11.33, 20.24], [-9.06, 9.06, 22.65], [-6.8, 11.33, 23.18], [-6.8, 9.08, 25.41], [-9.06, 11.33, 25.22], [-9.07, 9.07, 25.28], [-6.84, 11.39, 27.44], [-9.44, 9.3, 27.96], [-4.53, 4.53, 7.41], [-2.27, 6.79, 7.82], [-2.27, 4.53, 9.93], [-4.53, 6.8, 9.93], [-4.53, 4.53, 9.88], [-2.27, 6.8, 12.03], [-4.53, 4.53, 12.56], [-2.27, 6.8, 14.98], [-4.53, 4.53, 15.5], [-4.53, 6.8, 17.61], [-2.27, 4.53, 17.61], [-2.27, 6.8, 17.61], [-4.53, 4.53, 19.71], [-2.27, 6.8, 20.24], [-4.53, 4.53, 22.65], [-2.27, 6.8, 23.18], [-2.28, 4.54, 25.24], [-4.54, 6.79, 25.21], [-4.52, 4.53, 25.18], [-2.19, 6.76, 27.29], [-4.63, 4.57, 27.91], [-4.53, 9.06, 7.41], [-6.8, 6.79, 7.82], [-2.27, 9.06, 9.93], [-9.06, 6.8, 9.93], [-4.53, 9.06, 9.88], [-6.8, 6.8, 12.03], [-4.53, 9.06, 12.56], [-6.8, 6.8, 14.98], [-4.53, 9.06, 15.5], [-9.06, 6.8, 17.61], [-6.8, 4.53, 17.61], [-6.8, 6.8, 17.61], [-4.53, 9.06, 19.71], [-6.8, 6.8, 20.24], [-4.53, 9.06, 22.65], [-6.8, 6.8, 23.18], [-2.26, 9.06, 25.22], [-9.04, 6.8, 25.41], [-4.52, 9.05, 25.28], [-6.73, 6.75, 27.44], [-4.29, 8.69, 27.96], [0.0, 0.0, 7.41], [2.26, 2.26, 7.82], [-11.33, 9.06, 9.93], [-0.0, 2.27, 9.93], [-9.06, 13.59, 9.88], [2.27, 2.27, 12.03], [0.0, 0.0, 12.56], [2.27, 2.27, 14.98], [0.0, 0.0, 15.5], [0.0, 2.27, 17.61], [-11.33, 9.06, 17.61], [2.27, 2.27, 17.61], [4.53, 4.53, 19.71], [2.27, 2.27, 20.24], [0.0, 0.0, 22.65], [2.27, 2.27, 23.18], [-11.33, 9.05, 25.21], [0.01, 2.25, 25.24], [-0.0, 0.01, 25.18], [2.23, 2.34, 27.29], [-9.03, 13.5, 27.91], [0.0, 4.53, 7.41], [-2.27, 2.26, 7.82], [2.26, 4.53, 9.93], [-0.0, 6.8, 9.93], [-0.0, 4.53, 9.88], [-2.27, 2.27, 12.03], [0.0, 4.53, 12.56], [-2.27, 2.27, 14.98], [0.0, 4.53, 15.5], [0.0, 6.8, 17.61], [2.27, 4.53, 17.61], [-2.27, 2.27, 17.61], [0.0, 4.53, 19.71], [-2.27, 2.27, 20.24], [0.0, 4.53, 22.65], [-2.27, 2.27, 23.18], [2.28, 4.54, 25.26], [0.02, 6.81, 25.27], [-0.0, 4.53, 25.3], [-2.24, 2.29, 27.52], [-0.08, 4.44, 27.71], [-1.19, 5.87, 46.38], [0.82, 5.37, 45.81], [-0.72, 3.83, 44.23], [-1.27, 5.8, 42.63], [0.76, 5.31, 42.09], [-1.28, 5.79, 40.44], [0.75, 5.3, 39.89], [-0.77, 3.78, 38.3], [-1.28, 5.78, 36.71], [0.75, 5.29, 36.16], [-1.29, 5.78, 34.5], [0.73, 5.27, 33.98], [-0.83, 3.72, 32.43], [-1.32, 5.67, 30.87], [0.76, 5.31, 30.45], [-3.71, 8.39, 46.38], [-1.69, 7.89, 45.81], [-3.23, 6.34, 44.23], [-3.78, 8.31, 42.63], [-1.76, 7.82, 42.09], [-3.79, 8.31, 40.44], [-1.76, 7.82, 39.89], [-3.29, 6.29, 38.3], [-3.8, 8.3, 36.71], [-1.77, 7.81, 36.16], [-3.79, 8.28, 34.51], [-1.78, 7.81, 33.92], [-3.3, 6.22, 32.31], [-3.98, 8.32, 30.36], [-1.93, 7.52, 29.94], [-4.72, 4.86, 46.38], [-2.7, 4.36, 45.81], [0.29, 7.35, 44.23], [-4.79, 4.79, 42.63], [-2.76, 4.3, 42.09], [-4.8, 4.78, 40.44], [-2.77, 4.29, 39.89], [0.24, 7.3, 38.3], [-4.81, 4.77, 36.71], [-2.78, 4.29, 36.16], [-4.8, 4.78, 34.52], [-2.81, 4.31, 33.96], [0.15, 7.28, 32.37], [-4.83, 4.64, 30.33], [-2.72, 4.07, 30.21], [-6.23, 10.9, 46.38], [-8.74, 5.87, 45.81], [-5.75, 8.86, 44.23], [-6.3, 10.83, 42.63], [-4.27, 10.34, 42.09], [-6.31, 10.82, 40.44], [-4.28, 10.33, 39.89], [-5.8, 8.81, 38.3], [-6.32, 10.82, 36.71], [-4.29, 10.33, 36.16], [-6.32, 10.8, 34.48], [-4.28, 10.29, 33.96], [-5.82, 8.73, 32.39], [-6.36, 10.76, 31.07], [-4.38, 10.46, 30.33], [-7.23, 7.38, 46.38], [-5.22, 6.88, 45.81], [-6.76, 5.34, 44.23], [-7.31, 7.31, 42.63], [-5.28, 6.82, 42.09], [-7.32, 7.3, 40.44], [-5.29, 6.81, 39.89], [-6.81, 5.29, 38.3], [-7.32, 7.29, 36.71], [-5.3, 6.8, 36.16], [-7.34, 7.29, 34.48], [-5.28, 6.78, 33.93], [-6.84, 5.27, 32.36], [-7.38, 7.25, 31.07], [-5.6, 6.7, 30.03], [-13.27, 8.89, 46.38], [-11.26, 8.39, 45.81], [-8.27, 11.38, 44.23], [-8.82, 13.35, 42.63], [-11.32, 8.33, 42.09], [-8.83, 13.34, 40.44], [-11.33, 8.32, 39.89], [-8.32, 11.33, 38.3], [-8.83, 13.33, 36.71], [-11.34, 8.31, 36.16], [-8.83, 13.33, 34.52], [-11.36, 8.33, 33.93], [-8.34, 11.29, 32.36], [-8.97, 13.31, 30.32], [-11.43, 8.01, 30.03], [-9.75, 9.9, 46.38], [-7.73, 9.4, 45.81], [-9.27, 7.85, 44.23], [-9.82, 9.82, 42.63], [-7.8, 9.33, 42.09], [-9.83, 9.82, 40.44], [-7.8, 9.33, 39.89], [-9.33, 7.8, 38.3], [-9.84, 9.81, 36.71], [-7.81, 9.32, 36.16], [-9.86, 9.81, 34.51], [-7.85, 9.33, 33.96], [-9.41, 7.79, 32.39], [-9.81, 9.62, 30.36], [-7.68, 9.23, 30.33], [-2.2, 2.35, 46.38], [-0.18, 1.85, 45.81], [2.81, 4.83, 44.23], [-2.27, 2.27, 42.63], [-0.24, 1.78, 42.09], [-2.28, 2.26, 40.44], [-0.25, 1.78, 39.89], [2.75, 4.78, 38.3], [-2.29, 2.26, 36.71], [-0.26, 1.77, 36.16], [-2.31, 2.24, 34.47], [-0.24, 1.74, 33.96], [2.73, 4.7, 32.37], [-2.34, 2.21, 31.15], [-0.48, 1.83, 30.2], [1.32, 3.35, 46.38], [-10.25, 11.91, 45.81], [-11.79, 10.37, 44.23], [1.25, 3.28, 42.63], [-10.31, 11.85, 42.09], [1.24, 3.27, 40.44], [-10.32, 11.84, 39.89], [-11.84, 10.32, 38.3], [1.23, 3.26, 36.71], [-10.33, 11.84, 36.16], [1.23, 3.25, 34.5], [-10.33, 11.82, 33.92], [-11.92, 10.31, 32.3], [1.12, 3.23, 30.86], [-10.61, 11.68, 29.94]], "largest_force_eV_per_A": 0.048}, "run_times": ["structure search with the learned potential PET-MAD and D3 (240 atoms): 327 s on 16 vCPUs (AMD EPYC).", "r²SCAN+rVV10 potentials and edges of a bulk crystal in our DFT code, 2 runs (5 to 7 atoms): 5 s each on 16 vCPUs (AMD EPYC).", "HSE06 band edges of a bulk crystal in our DFT code, 2 runs (5 to 7 atoms): 5 to 9 s each on 16 vCPUs (AMD EPYC).", "r²SCAN+rVV10 relaxation of a slab in our DFT code, 3 runs (105 to 240 atoms): 87 to 931 s each on 16 vCPUs (AMD EPYC).", "r²SCAN+rVV10 single point of a slab in our DFT code, 3 runs (105 to 240 atoms): 134 to 422 s each on 16 vCPUs (AMD EPYC, Intel Xeon)."]}